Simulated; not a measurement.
{"property": "local vibrational modes of a defect", "host": "4H-SiC", "formula": "SiC", "defect": "Sc on a site of Si paired with an interstitial C", "symbol": "Sc_Si–C_i", "charge": "-1", "space_group_of_the_host": "P6_3mc", "series": ["Local modes of an interstitial C paired with another defect, in 4H-SiC", "Local modes of Sc_Si–C_i in 4H-SiC, by charge", "Local modes of Sc_Si–C_i(-1) across hosts"], "method": "Every value is calculated by DFT, and not measured, in the plane-wave PAW program VASP 6.6.1, and is in the meta-GGA r²SCAN unless it's under another method's name. The cell has 96 sites, on the lattice of r²SCAN in our DFT code, with one mean-value k-point, a cutoff of 500 eV and the PAW files C_GW_new, Sc_sv_GW and Si. Its charge has a uniform background, and its forces no correction for that. Each run began with a rough one in PBEsol, from neutral atoms, whose mismatch in charge can set off a BRMIX warning there. The form and spin that it starts from were the lowest at this charge in HSE06, in a search of many sites, shapes and spins in our DFT code, on an earlier build, in which this charge is stable for some Fermi levels. That leaves out states whose carrier spreads into the host's bands. Such a search misses a lower form in about 4% of cases. r²SCAN relaxed that start, and moved the light atom (C#1) by ±0.02 Å along three axes. The other force constants began as the perfect supercell's in r²SCAN, with guessed springs for new bonds. Those that a local mode needs were then calculated, by further moves along it, until at least 95% of it lay along calculated moves. That analysis is by our own code. To compare methods, the screened hybrid HSE06 and the GGAs PBEsol and RPBE were each set to relax the defect in that cell, and to move it there along the highest of those modes, up to three (only the highest of a degenerate set), allowing for a small change in their shape. All keep that one lattice. Each method's own would change its values. There is no dispersion term, spin–orbit coupling, temperature or zero-point expansion of the lattice.", "lab_check": "For modes of heavier atoms, r²SCAN passed a check against 45 measured lines in semiconductors, with none in an oxide. It found no mode for one. Its harmonic values of the rest were 2.0% off on average and 9% at worst, and its changes between defects in one host were 8% off, with the right sign in 269 of the 270 that were over 3%. HSE06 was about 2% off, and PBEsol and RPBE 3 to 4% too low. Over both H and heavier atoms, 45 isotope shifts were 4.6% off. Most of the measured lines were read in abstracts, reviews and tables, and no mode in a gap of the host's bands was among them.", "known_error": "In 95 defects in oxides, nitrides and other crystals with wide gaps, a cell of about twice this size changed local modes by 0.5% on average and 2.6% at most, but for one that relaxed otherwise. A 2×2×2 k-mesh changed those of about 120 defects by 0.2% on average and 3% at most. Harder PAW files at 950 eV changed 115 defects' modes by 0.5% on average and 7% at most. Moving every atom changed three defects' by at most 0.2%. A mode near a band's edge can count as local in one cell and not in another, and one can be missed if it's weakly localised, above all in a gap, or if it lies mostly on a displaced neighbour. Under 1,000 cm⁻¹ HSE06's values, which come from its forces, are now and then rough. ", "definitions": "A local mode here lies outside the perfect crystal's phonon bands (over 1% above their top, or in a gap and 2.5% clear of them), and has at least 30% of its kinetic energy on the light atoms and their neighbours. The defect's other atoms may have modes of their own, which are given apart, and only where they were calculated and lie over 2% above the bands. The point group is that of the atoms within about 3 Å of the defect, to 0.05 Å. Modes that it makes degenerate are given as one, at their mean, since the cell's shape and its k-points can split them, and can lower the point group too. Wavenumbers are harmonic unless they're called anharmonic, and are for each element's commonest isotope. Whether a mode shows in infrared absorption or Raman scattering isn't calculated. A light atom's force constants and own wavenumbers are with every other atom held, along its three principal axes, and aren't lines of a spectrum. Its quartiles are those of the wavenumbers among which its kinetic energy along that axis is shared once all atoms move. Inside the host's bands these are rough, since they rest mostly on the perfect crystal's force constants, and are no sharp lines. A small v is a vacancy.", "structure_in_r²SCAN": {"shape": "One Sc lies 0.35 Å from a 4-fold site of Si, with 6 C at 2.10 to 2.72 Å. One C lies 0.88 Å from a 4-fold site of C, with 1 C at 1.35 Å, 1 Si at 1.72 Å and 1 Sc at 2.10 Å. Those two atoms are 2.10 Å apart. Of the host's other atoms, these have drawn apart: Si–C from 1.89 to 2.82 Å.", "point_group": "Cs", "atoms_Å": {"C#1": "0.000 0.000 0.000", "C#2": "-1.147 -0.688 0.198", "Si#3": "1.174 0.671 1.062", "Sc#4": "-0.742 -0.432 -1.912", "Si#5": "-2.371 0.441 0.950", "C#6": "-2.548 -1.486 -2.323"}, "largest_force_left_eV/Å": 0.008}, "electrons_in_r²SCAN": {"net_spin_μB": 0, "least_gap_within_one_spin_at_the_k_point_eV": 0.98, "energies_of_other_net_spins_above_it_unrelaxed_eV": {"2 μB": 0.5}}, "top_of_the_host's_phonon_bands_in_r²SCAN": "956 cm⁻¹, from the force constants of a perfect cell of 160 sites. Those lack the long-range field of the longest longitudinal optical waves, which may lie higher, or in a gap. Without that field a gap among the optical bands can also close, and a mode in it then isn't listed.", "local_modes": [{"r²SCAN_wavenumber_cm⁻¹": 1518, "degeneracy": 1, "lies": "59% above the host's phonon bands", "motion": "It mainly stretches C#2–C#1.", "shares_of_its_kinetic_energy": {"C#1": 0.58, "C#2": 0.4, "Si#3": 0.02}, "moves_for_a_longest_of_1": {"C#1": "0.85 0.51 0.16", "C#2": "-0.69 -0.43 0.16", "Si#3": "-0.07 -0.04 -0.09"}, "changes_of_bonds_with_those_moves": {"C#1–C#2": 1.78, "C#1–Si#3": -1.0, "C#1–Sc#4": 0.58}, "direction_of_C#1's_move": "81° from the c axis", "isotopes_in_r²SCAN": [{"change": "¹³C in place of ¹²C at C#1", "wavenumber_cm⁻¹": 1484, "shift_cm⁻¹": -33.9}, {"change": "¹³C in place of ¹²C at C#2", "wavenumber_cm⁻¹": 1495, "shift_cm⁻¹": -22.9}], "by_method_cm⁻¹": {"r²SCAN": 1518, "HSE06": 1539, "PBEsol": 1473, "RPBE": 1471}, "methods'_range_as_%_of_their_mean": 4.5}, {"r²SCAN_wavenumber_cm⁻¹": 986, "degeneracy": 1, "lies": "3% above the host's phonon bands, but so near them that the longest longitudinal optical waves, which the cell lacks, may reach it", "motion": "It mainly stretches Si#3–C#1.", "shares_of_its_kinetic_energy": {"C#1": 0.39, "C#2": 0.23, "Si#3": 0.17, "C#6": 0.04}, "moves_for_a_longest_of_1": {"C#1": "-0.34 -0.19 -0.92", "C#2": "-0.60 -0.41 0.26", "Si#3": "0.28 0.16 0.29", "Sc#4": "0.06 0.04 0.06", "C#6": "-0.10 -0.11 0.30"}, "changes_of_bonds_with_those_moves": {"C#1–C#2": 0.5, "C#1–Si#3": 1.31, "C#1–Sc#4": -1.08}, "direction_of_C#1's_move": "23° from the c axis", "isotopes_in_r²SCAN": [{"change": "¹³C in place of ¹²C at C#1", "wavenumber_cm⁻¹": 972, "shift_cm⁻¹": -13.3}], "by_method_cm⁻¹": {"r²SCAN": 986, "HSE06": 991, "PBEsol": 958, "RPBE": 965}, "methods'_range_as_%_of_their_mean": 3.4}, {"r²SCAN_wavenumber_cm⁻¹": 669, "degeneracy": 1, "lies": "in the gap between the host's phonon bands, from 627 to 740 cm⁻¹", "motion": "It's mostly a motion of other atoms, with under a tenth of its kinetic energy on C#1.", "shares_of_its_kinetic_energy": {"C#6": 0.28, "C#2": 0.26, "Si#5": 0.07, "Sc#4": 0.06, "C#1": 0.04}, "moves_for_a_longest_of_1": {"C#1": "-0.22 -0.12 0.26", "C#2": "-0.04 0.05 0.95", "Si#3": "-0.10 -0.05 -0.07", "Sc#4": "-0.11 -0.03 -0.21", "Si#5": "0.23 -0.17 -0.17", "C#6": "0.80 0.46 0.39"}, "changes_of_bonds_with_those_moves": {"C#1–C#2": -0.13, "C#1–Sc#4": 0.38}, "isotopes_in_r²SCAN": [{"change": "¹³C in place of ¹²C at C#1", "wavenumber_cm⁻¹": 668, "shift_cm⁻¹": -1.0}], "by_method_cm⁻¹": {"r²SCAN": 669, "HSE06": 673, "PBEsol": 651, "RPBE": 655}, "methods'_range_as_%_of_their_mean": 3.3}], "light_atoms_in_r²SCAN": [{"atom": "C#1", "neighbours_Å": {"C#2": 1.352, "Si#3": 1.719, "Sc#4": 2.096}, "principal_axes": [{"axis": "-0.82 -0.49 -0.31", "force_constant_eV/Å²": 67.0, "own_wavenumber_cm⁻¹": 1232, "quartiles_cm⁻¹": [920, 1520, 1520]}, {"axis": "-0.25 -0.19 0.95", "force_constant_eV/Å²": 19.6, "own_wavenumber_cm⁻¹": 666, "quartiles_cm⁻¹": [290, 530, 960]}, {"axis": "-0.52 0.85 0.03", "force_constant_eV/Å²": 8.87, "own_wavenumber_cm⁻¹": 448, "quartiles_cm⁻¹": [410, 460, 460]}]}], "bonds_by_method_Å": {"C#1–C#2": {"r²SCAN": 1.352, "HSE06": 1.35, "PBEsol": 1.36, "RPBE": 1.363}}, "host_crystal": {"primitive_cell_Å": ["3.0779 0.0000 0.0000", "-1.5390 2.6655 0.0000", "0.0000 0.0000 10.0772"], "supercell_matrices": {"96 sites": [[4, 2, 0], [-2, 2, 0], [1, 2, 1]]}}, "run_times": ["r²SCAN relaxation, force constants and local modes, in VASP, in the small cell (97 atoms): 2,472 s on 16 vCPUs (Intel Xeon).", "HSE06 relaxation and displacements, in VASP, in the small cell (97 atoms): 1,500 s on 32 vCPUs (Intel Xeon).", "PBEsol relaxation and displacements, in VASP, in the small cell (97 atoms): 222 s on 16 vCPUs (AMD EPYC).", "RPBE relaxation and displacements, in VASP, in the small cell (97 atoms): 339 s on 16 vCPUs (AMD EPYC).", "r²SCAN single point at another spin, in VASP, in the small cell (97 atoms): 190 s on 16 vCPUs (AMD EPYC)."]}